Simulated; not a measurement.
{"series": "Thermal ALD from Ti(N(CH3)2)4 and SiH2I2", "what_changes": "the film or its face", "about": "These values are gathered from the members' own records, and the series may have further members that aren't given here. A pair of members is compared in the methods that have both. The methods disagree on it if two put it in opposite orders, each by more than any stated margin, and it's otherwise too close to tell if one is within that margin. Signs are counted likewise. A percentage is null where the mean size is within the margin. Agreement between methods doesn't show that they're right.", "quantities": [{"quantity": "the lowest temperature at which the precursor by itself goes on depositing its metal, or a carbide, nitride, oxide or phosphide of it, in K", "methods_and_checks": ["Our own mean-field simulations of thermal ALD on one face of the film, every 25 °C from 50 to 650 °C, with rate constants from plane-wave DFT: rev-vdW-DF2's structures and vibrations, and each functional's single points. Doses are 10 Pa of the precursor for 2 s and 100 Pa of each co-reactant for 10 s. optB88-vdW is close kin to rev-vdW-DF2, and RPBE has no dispersion, which can give a molecule a false barrier to landing. The model has only the film's own surface and buries free carbon only where a quantity says so, so it can miss the decomposition that ends a real window. It assumes that by-products never return, so that an uphill cycle can run, that a dose of Si or B limits itself, and that just one layer of a compound film can react in a cycle, and mixes freely. It also assumes that H and a co-reactant's own species don't crowd the precursor's, though in DFT's layers they do. Many windows rest on that, so a note gives rev-vdW-DF2's value with shared crowding where it differs. Each cycle has its own list of steps, whose choice can change a carbon-bearing precursor's growth hundreds of times, and decide whether there is any. A full layer can jam, since a step's products need their whole size in it, which can give a false lack of growth. Growth can be very sensitive to those sizes: making one residue 7% smaller cut one cycle's a hundredfold, and giving fragments that differ only in H their own sizes, in place of one, moved some onsets by over 200 K, in several functionals alike. Growth counts as the film's where it's near its composition, the precursor doesn't go on depositing with its residues, and no one foreign solid stays favoured, with over one atom a nm² of its foreign elements on the face, through all the doses (in unlimited growth, the precursor's) of the last cycle, or of most of the last ones where they swing. One usually is after some dose, so a real film may be impure. Growth doesn't count as self-limited where a longer dose of the precursor, or of a co-reactant with Al or Zn, was found to raise the deposit steeply, to several layers. All four functionals put every checked deposition from a halide, a carbonyl or RuO4 too far uphill, by about half of its enthalpy's mean size, so a lack of growth, or etching, may be false even where they agree. This model missed our pass mark against published processes (70% of each outcome right, and temperatures within 50 K, better than guessing their median and 75% in order). So did an earlier version, whose cases guided its changes. It ran at its own doses, on flat faces, and is fitted to no case, but wasn't built blind to any. Growth counted, self-limited or not, at any temperature that the paper tried, unless one foreign solid stayed favoured. The figures are rev-vdW-DF2's. Its new cases are too few for a pass. Of 6 processes that grew the metal, it grew it in 3, but all of those are just old cases with one more dose. In 6 that grew an oxide or a nitride, it grew no metal, but nothing else either. For 7 precursors, its temperatures of decomposition were a mean 219 K from the published ones (42% of the absolute temperature; +162 K with its sign), or 120 K (23%; +40 K) if their carbon can become graphite, against 85 K for guessing their median. Many of the published ones are only upper bounds, and one is disputed. On the old cases, which are no test of the changes, it grew the metal in 19 of the 24 that did (RPBE in 4, and rev-vdW-DF2 in 2 if every adsorbate crowds every other), and wrongly in 3 of the 11 that didn't. It was off by 78 K (16%; +58 K) in 18 lowest reported temperatures of growth, against 47 K for guessing, and by 267 K (50%; +255 K) in 8 of decomposition, or 126 K (24%; +37 K) with graphite, against 86 K. Temperatures outside 50 to 650 °C count as those ends, and without graphite 9 of the 15 precursors didn't decompose below 650 °C. Most of the processes that grew the metal burn the ligands of Ru, Rh or Ir, and none confirms the model's growth from a chloride, or of a silicide or an aluminide. The model also missed our pass mark on published processes for Co, Cu, Ni, Pt, W and four nitrides, with no silicide or aluminide among them. They were listed beforehand, but the model was then changed after runs on closely related cycles, and a few weren't calculated. In rev-vdW-DF2 it grew the metal in 13 of 15 that did (7 if every adsorbate crowds every other, and 4 in RPBE), though two of those were only a Cu precursor's own decomposition. The count stayed at 13 until more of nitrogen's steps were added, which made it 14, but that came after these results had been seen, so the gain is no test. It grew the metal in just 2 of 12 more that had been set aside as poorer tests. It grew a conducting nitride in 2 of 10 that did, and only from 450 °C. Of 28 that gave an oxide, another nitride or nothing, it wrongly grew the conductor in 11 (4 with that crowding), and nothing in 14. With O₂ or O₃ as the only co-reactant, all 12 processes of Co, Cu, Ni and W really gave oxides, but it gave the metal in 7. It was off by a mean 122 K (23% of the absolute temperature; +89 K with its sign) in 11 lowest reported temperatures of growth, most of all on the nitrides, against 79 K for guessing their median. In 11 temperatures of decomposition, many only bounds and none on Cu or Ni, it was off by 264 K (51%; +264 K), or 135 K (26%; +84 K) with graphite, against 66 K. Those figures count as 650 °C the 2 that didn't grow below that, and the 7 that didn't decompose (1 with graphite)."], "members": [{"member": "C49-TiSi₂(021)", "note": "No temperature can be given in rev-vdW-DF2, r²SCAN+rVV10, optB88-vdW and RPBE. The precursor's carbon has no sink in the model's main runs, so any that stays shuts the face, and limits the growth by assumption. A lack of deposition by the precursor alone, or a window's upper end, is therefore no sign that it's stable. In the other limit, if its carbon can also become graphite with no barrier, which may be too easy, the precursor alone first goes on depositing at 600 °C in rev-vdW-DF2. Only bare C atoms and chains become graphite, so any other fragments can jam the face, and delay that by over 100 K."}, {"member": "C54-TiSi₂(111)", "note": "No temperature can be given in RPBE. With shared crowding, 448 K. Any metal from the precursor by itself grows at this compound face's rates, though it would soon cover the face, so such growth may be false. The precursor's carbon has no sink in the model's main runs, so any that stays shuts the face, and limits the growth by assumption. A lack of deposition by the precursor alone, or a window's upper end, is therefore no sign that it's stable. In the other limit, if its carbon can also become graphite with no barrier, which may be too easy, the precursor alone first goes on depositing at 150 °C in rev-vdW-DF2. Only bare C atoms and chains become graphite, so any other fragments can jam the face, and delay that by over 100 K. Near or below the simulated amounts of C*, DFT's layers rebuild the face or react, so their saturation is unsure, and a real face may go on reacting.", "rev-vdW-DF2": 523.0, "r²SCAN+rVV10": 523.0, "optB88-vdW": 473.0}, {"member": "C54-TiSi₂(131)", "note": "No temperature can be given in rev-vdW-DF2, r²SCAN+rVV10, optB88-vdW and RPBE. The precursor's carbon has no sink in the model's main runs, so any that stays shuts the face, and limits the growth by assumption. A lack of deposition by the precursor alone, or a window's upper end, is therefore no sign that it's stable. In the other limit, if its carbon can also become graphite with no barrier, which may be too easy, the precursor alone first goes on depositing at 375 °C in rev-vdW-DF2. Only bare C atoms and chains become graphite, so any other fragments can jam the face, and delay that by over 100 K."}, {"member": "TiSi(210)", "note": "No temperature can be given in RPBE. With shared crowding, 498 K. Any metal from the precursor by itself grows at this compound face's rates, though it would soon cover the face, so such growth may be false. The precursor's carbon has no sink in the model's main runs, so any that stays shuts the face, and limits the growth by assumption. A lack of deposition by the precursor alone, or a window's upper end, is therefore no sign that it's stable. In the other limit, if its carbon can also become graphite with no barrier, which may be too easy, the precursor alone first goes on depositing at 200 °C in rev-vdW-DF2. Only bare C atoms and chains become graphite, so any other fragments can jam the face, and delay that by over 100 K.", "rev-vdW-DF2": 548.0, "r²SCAN+rVV10": 598.0, "optB88-vdW": 548.0}, {"member": "Ti₅Si₃(0001)", "note": "No temperature can be given in rev-vdW-DF2, r²SCAN+rVV10, optB88-vdW and RPBE. The precursor's carbon has no sink in the model's main runs, so any that stays shuts the face, and limits the growth by assumption. A lack of deposition by the precursor alone, or a window's upper end, is therefore no sign that it's stable. In the other limit, if its carbon can also become graphite with no barrier, which may be too easy, the precursor alone still stops up to 650 °C in rev-vdW-DF2. Other residues, or fragments that don't reach bare C, can still shut the face, so that is no sign of stability either."}], "agreement": {"margin": 25.0, "all methods": {"on_each_member's_sign": {"agree": 2, "disagree": 0}, "on_each_pair's_order": {"agree": 0, "disagree": 0, "too_close_to_tell": 1}}, "r²SCAN+rVV10 against rev-vdW-DF2": {"on_each_member's_sign": {"agree": 2, "disagree": 0}, "on_each_pair's_order": {"agree": 0, "disagree": 0, "too_close_to_tell": 1}, "mean_difference": 25.0, "mean_absolute_difference_as_percent_of_the_mean_size": 4.7, "mean_absolute_difference_in_changes_between_members_as_percent_of_their_mean_size": null}, "optB88-vdW against rev-vdW-DF2": {"on_each_member's_sign": {"agree": 2, "disagree": 0}, "on_each_pair's_order": {"agree": 0, "disagree": 0, "too_close_to_tell": 1}, "mean_difference": -25.0, "mean_absolute_difference_as_percent_of_the_mean_size": 4.7, "mean_absolute_difference_in_changes_between_members_as_percent_of_their_mean_size": null}}}, {"quantity": "the lowest temperature at which one dose of the precursor by itself leaves a C atom a nm² in broken ligands, in K", "methods_and_checks": ["Our own mean-field simulations of thermal ALD on one face of the film, every 25 °C from 50 to 650 °C, with rate constants from plane-wave DFT: rev-vdW-DF2's structures and vibrations, and each functional's single points. Doses are 10 Pa of the precursor for 2 s and 100 Pa of each co-reactant for 10 s. optB88-vdW is close kin to rev-vdW-DF2, and RPBE has no dispersion, which can give a molecule a false barrier to landing. The model has only the film's own surface and buries free carbon only where a quantity says so, so it can miss the decomposition that ends a real window. It assumes that by-products never return, so that an uphill cycle can run, that a dose of Si or B limits itself, and that just one layer of a compound film can react in a cycle, and mixes freely. It also assumes that H and a co-reactant's own species don't crowd the precursor's, though in DFT's layers they do. Many windows rest on that, so a note gives rev-vdW-DF2's value with shared crowding where it differs. Each cycle has its own list of steps, whose choice can change a carbon-bearing precursor's growth hundreds of times, and decide whether there is any. A full layer can jam, since a step's products need their whole size in it, which can give a false lack of growth. Growth can be very sensitive to those sizes: making one residue 7% smaller cut one cycle's a hundredfold, and giving fragments that differ only in H their own sizes, in place of one, moved some onsets by over 200 K, in several functionals alike. Growth counts as the film's where it's near its composition, the precursor doesn't go on depositing with its residues, and no one foreign solid stays favoured, with over one atom a nm² of its foreign elements on the face, through all the doses (in unlimited growth, the precursor's) of the last cycle, or of most of the last ones where they swing. One usually is after some dose, so a real film may be impure. Growth doesn't count as self-limited where a longer dose of the precursor, or of a co-reactant with Al or Zn, was found to raise the deposit steeply, to several layers. All four functionals put every checked deposition from a halide, a carbonyl or RuO4 too far uphill, by about half of its enthalpy's mean size, so a lack of growth, or etching, may be false even where they agree. This model missed our pass mark against published processes (70% of each outcome right, and temperatures within 50 K, better than guessing their median and 75% in order). So did an earlier version, whose cases guided its changes. It ran at its own doses, on flat faces, and is fitted to no case, but wasn't built blind to any. Growth counted, self-limited or not, at any temperature that the paper tried, unless one foreign solid stayed favoured. The figures are rev-vdW-DF2's. Its new cases are too few for a pass. Of 6 processes that grew the metal, it grew it in 3, but all of those are just old cases with one more dose. In 6 that grew an oxide or a nitride, it grew no metal, but nothing else either. For 7 precursors, its temperatures of decomposition were a mean 219 K from the published ones (42% of the absolute temperature; +162 K with its sign), or 120 K (23%; +40 K) if their carbon can become graphite, against 85 K for guessing their median. Many of the published ones are only upper bounds, and one is disputed. On the old cases, which are no test of the changes, it grew the metal in 19 of the 24 that did (RPBE in 4, and rev-vdW-DF2 in 2 if every adsorbate crowds every other), and wrongly in 3 of the 11 that didn't. It was off by 78 K (16%; +58 K) in 18 lowest reported temperatures of growth, against 47 K for guessing, and by 267 K (50%; +255 K) in 8 of decomposition, or 126 K (24%; +37 K) with graphite, against 86 K. Temperatures outside 50 to 650 °C count as those ends, and without graphite 9 of the 15 precursors didn't decompose below 650 °C. Most of the processes that grew the metal burn the ligands of Ru, Rh or Ir, and none confirms the model's growth from a chloride, or of a silicide or an aluminide. The model also missed our pass mark on published processes for Co, Cu, Ni, Pt, W and four nitrides, with no silicide or aluminide among them. They were listed beforehand, but the model was then changed after runs on closely related cycles, and a few weren't calculated. In rev-vdW-DF2 it grew the metal in 13 of 15 that did (7 if every adsorbate crowds every other, and 4 in RPBE), though two of those were only a Cu precursor's own decomposition. The count stayed at 13 until more of nitrogen's steps were added, which made it 14, but that came after these results had been seen, so the gain is no test. It grew the metal in just 2 of 12 more that had been set aside as poorer tests. It grew a conducting nitride in 2 of 10 that did, and only from 450 °C. Of 28 that gave an oxide, another nitride or nothing, it wrongly grew the conductor in 11 (4 with that crowding), and nothing in 14. With O₂ or O₃ as the only co-reactant, all 12 processes of Co, Cu, Ni and W really gave oxides, but it gave the metal in 7. It was off by a mean 122 K (23% of the absolute temperature; +89 K with its sign) in 11 lowest reported temperatures of growth, most of all on the nitrides, against 79 K for guessing their median. In 11 temperatures of decomposition, many only bounds and none on Cu or Ni, it was off by 264 K (51%; +264 K), or 135 K (26%; +84 K) with graphite, against 66 K. Those figures count as 650 °C the 2 that didn't grow below that, and the 7 that didn't decompose (1 with graphite)."], "members": [{"member": "C49-TiSi₂(021)", "note": "None up to 923 K in RPBE. Perhaps lower in rev-vdW-DF2, r²SCAN+rVV10 and optB88-vdW. The precursor's carbon has no sink in the model's main runs, so any that stays shuts the face, and limits the growth by assumption. A lack of deposition by the precursor alone, or a window's upper end, is therefore no sign that it's stable. In the other limit, if its carbon can also become graphite with no barrier, which may be too easy, the precursor alone first goes on depositing at 600 °C in rev-vdW-DF2. Only bare C atoms and chains become graphite, so any other fragments can jam the face, and delay that by over 100 K.", "rev-vdW-DF2": 323.0, "r²SCAN+rVV10": 323.0, "optB88-vdW": 323.0}, {"member": "C54-TiSi₂(111)", "note": "None up to 923 K in RPBE. Perhaps lower in rev-vdW-DF2 and optB88-vdW. Any metal from the precursor by itself grows at this compound face's rates, though it would soon cover the face, so such growth may be false. The precursor's carbon has no sink in the model's main runs, so any that stays shuts the face, and limits the growth by assumption. A lack of deposition by the precursor alone, or a window's upper end, is therefore no sign that it's stable. In the other limit, if its carbon can also become graphite with no barrier, which may be too easy, the precursor alone first goes on depositing at 150 °C in rev-vdW-DF2. Only bare C atoms and chains become graphite, so any other fragments can jam the face, and delay that by over 100 K. Near or below the simulated amounts of C*, DFT's layers rebuild the face or react, so their saturation is unsure, and a real face may go on reacting.", "rev-vdW-DF2": 323.0, "r²SCAN+rVV10": 348.0, "optB88-vdW": 323.0}, {"member": "C54-TiSi₂(131)", "note": "None up to 923 K in RPBE. Perhaps lower in rev-vdW-DF2, r²SCAN+rVV10 and optB88-vdW. The precursor's carbon has no sink in the model's main runs, so any that stays shuts the face, and limits the growth by assumption. A lack of deposition by the precursor alone, or a window's upper end, is therefore no sign that it's stable. In the other limit, if its carbon can also become graphite with no barrier, which may be too easy, the precursor alone first goes on depositing at 375 °C in rev-vdW-DF2. Only bare C atoms and chains become graphite, so any other fragments can jam the face, and delay that by over 100 K.", "rev-vdW-DF2": 323.0, "r²SCAN+rVV10": 323.0, "optB88-vdW": 323.0}, {"member": "TiSi(210)", "note": "None up to 923 K in RPBE. Perhaps lower in rev-vdW-DF2 and optB88-vdW. With shared crowding, 398 K. Any metal from the precursor by itself grows at this compound face's rates, though it would soon cover the face, so such growth may be false. The precursor's carbon has no sink in the model's main runs, so any that stays shuts the face, and limits the growth by assumption. A lack of deposition by the precursor alone, or a window's upper end, is therefore no sign that it's stable. In the other limit, if its carbon can also become graphite with no barrier, which may be too easy, the precursor alone first goes on depositing at 200 °C in rev-vdW-DF2. Only bare C atoms and chains become graphite, so any other fragments can jam the face, and delay that by over 100 K.", "rev-vdW-DF2": 323.0, "r²SCAN+rVV10": 398.0, "optB88-vdW": 323.0}, {"member": "Ti₅Si₃(0001)", "note": "None up to 923 K in RPBE. Perhaps lower in rev-vdW-DF2, r²SCAN+rVV10 and optB88-vdW. The precursor's carbon has no sink in the model's main runs, so any that stays shuts the face, and limits the growth by assumption. A lack of deposition by the precursor alone, or a window's upper end, is therefore no sign that it's stable. In the other limit, if its carbon can also become graphite with no barrier, which may be too easy, the precursor alone still stops up to 650 °C in rev-vdW-DF2. Other residues, or fragments that don't reach bare C, can still shut the face, so that is no sign of stability either.", "rev-vdW-DF2": 323.0, "r²SCAN+rVV10": 323.0, "optB88-vdW": 323.0}], "agreement": {"margin": 25.0, "all methods": {"on_each_member's_sign": {"agree": 5, "disagree": 0}, "on_each_pair's_order": {"agree": 0, "disagree": 0, "too_close_to_tell": 10}}, "r²SCAN+rVV10 against rev-vdW-DF2": {"on_each_member's_sign": {"agree": 5, "disagree": 0}, "on_each_pair's_order": {"agree": 0, "disagree": 0, "too_close_to_tell": 10}, "mean_difference": 20.0, "mean_absolute_difference_as_percent_of_the_mean_size": 6.2, "mean_absolute_difference_in_changes_between_members_as_percent_of_their_mean_size": null}, "optB88-vdW against rev-vdW-DF2": {"on_each_member's_sign": {"agree": 5, "disagree": 0}, "on_each_pair's_order": {"agree": 0, "disagree": 0, "too_close_to_tell": 10}, "mean_difference": 0.0, "mean_absolute_difference_as_percent_of_the_mean_size": 0.0, "mean_absolute_difference_in_changes_between_members_as_percent_of_their_mean_size": null}}}, {"quantity": "the lowest temperature at which the precursor by itself goes on depositing if its carbon can also become graphite with no barrier, in K", "methods_and_checks": ["Our own mean-field simulations of thermal ALD on one face of the film, every 25 °C from 50 to 650 °C, with rate constants from plane-wave DFT: rev-vdW-DF2's structures and vibrations, and each functional's single points. Doses are 10 Pa of the precursor for 2 s and 100 Pa of each co-reactant for 10 s. optB88-vdW is close kin to rev-vdW-DF2, and RPBE has no dispersion, which can give a molecule a false barrier to landing. The model has only the film's own surface and buries free carbon only where a quantity says so, so it can miss the decomposition that ends a real window. It assumes that by-products never return, so that an uphill cycle can run, that a dose of Si or B limits itself, and that just one layer of a compound film can react in a cycle, and mixes freely. It also assumes that H and a co-reactant's own species don't crowd the precursor's, though in DFT's layers they do. Many windows rest on that, so a note gives rev-vdW-DF2's value with shared crowding where it differs. Each cycle has its own list of steps, whose choice can change a carbon-bearing precursor's growth hundreds of times, and decide whether there is any. A full layer can jam, since a step's products need their whole size in it, which can give a false lack of growth. Growth can be very sensitive to those sizes: making one residue 7% smaller cut one cycle's a hundredfold, and giving fragments that differ only in H their own sizes, in place of one, moved some onsets by over 200 K, in several functionals alike. Growth counts as the film's where it's near its composition, the precursor doesn't go on depositing with its residues, and no one foreign solid stays favoured, with over one atom a nm² of its foreign elements on the face, through all the doses (in unlimited growth, the precursor's) of the last cycle, or of most of the last ones where they swing. One usually is after some dose, so a real film may be impure. Growth doesn't count as self-limited where a longer dose of the precursor, or of a co-reactant with Al or Zn, was found to raise the deposit steeply, to several layers. All four functionals put every checked deposition from a halide, a carbonyl or RuO4 too far uphill, by about half of its enthalpy's mean size, so a lack of growth, or etching, may be false even where they agree. This model missed our pass mark against published processes (70% of each outcome right, and temperatures within 50 K, better than guessing their median and 75% in order). So did an earlier version, whose cases guided its changes. It ran at its own doses, on flat faces, and is fitted to no case, but wasn't built blind to any. Growth counted, self-limited or not, at any temperature that the paper tried, unless one foreign solid stayed favoured. The figures are rev-vdW-DF2's. Its new cases are too few for a pass. Of 6 processes that grew the metal, it grew it in 3, but all of those are just old cases with one more dose. In 6 that grew an oxide or a nitride, it grew no metal, but nothing else either. For 7 precursors, its temperatures of decomposition were a mean 219 K from the published ones (42% of the absolute temperature; +162 K with its sign), or 120 K (23%; +40 K) if their carbon can become graphite, against 85 K for guessing their median. Many of the published ones are only upper bounds, and one is disputed. On the old cases, which are no test of the changes, it grew the metal in 19 of the 24 that did (RPBE in 4, and rev-vdW-DF2 in 2 if every adsorbate crowds every other), and wrongly in 3 of the 11 that didn't. It was off by 78 K (16%; +58 K) in 18 lowest reported temperatures of growth, against 47 K for guessing, and by 267 K (50%; +255 K) in 8 of decomposition, or 126 K (24%; +37 K) with graphite, against 86 K. Temperatures outside 50 to 650 °C count as those ends, and without graphite 9 of the 15 precursors didn't decompose below 650 °C. Most of the processes that grew the metal burn the ligands of Ru, Rh or Ir, and none confirms the model's growth from a chloride, or of a silicide or an aluminide. The model also missed our pass mark on published processes for Co, Cu, Ni, Pt, W and four nitrides, with no silicide or aluminide among them. They were listed beforehand, but the model was then changed after runs on closely related cycles, and a few weren't calculated. In rev-vdW-DF2 it grew the metal in 13 of 15 that did (7 if every adsorbate crowds every other, and 4 in RPBE), though two of those were only a Cu precursor's own decomposition. The count stayed at 13 until more of nitrogen's steps were added, which made it 14, but that came after these results had been seen, so the gain is no test. It grew the metal in just 2 of 12 more that had been set aside as poorer tests. It grew a conducting nitride in 2 of 10 that did, and only from 450 °C. Of 28 that gave an oxide, another nitride or nothing, it wrongly grew the conductor in 11 (4 with that crowding), and nothing in 14. With O₂ or O₃ as the only co-reactant, all 12 processes of Co, Cu, Ni and W really gave oxides, but it gave the metal in 7. It was off by a mean 122 K (23% of the absolute temperature; +89 K with its sign) in 11 lowest reported temperatures of growth, most of all on the nitrides, against 79 K for guessing their median. In 11 temperatures of decomposition, many only bounds and none on Cu or Ni, it was off by 264 K (51%; +264 K), or 135 K (26%; +84 K) with graphite, against 66 K. Those figures count as 650 °C the 2 that didn't grow below that, and the 7 that didn't decompose (1 with graphite)."], "members": [{"member": "C49-TiSi₂(021)", "note": "No temperature can be given in RPBE. With shared crowding, none. The precursor's carbon has no sink in the model's main runs, so any that stays shuts the face, and limits the growth by assumption. A lack of deposition by the precursor alone, or a window's upper end, is therefore no sign that it's stable. In the other limit, if its carbon can also become graphite with no barrier, which may be too easy, the precursor alone first goes on depositing at 600 °C in rev-vdW-DF2. Only bare C atoms and chains become graphite, so any other fragments can jam the face, and delay that by over 100 K.", "rev-vdW-DF2": 873.0, "r²SCAN+rVV10": 923.0, "optB88-vdW": 898.0}, {"member": "C54-TiSi₂(111)", "note": "No temperature can be given in RPBE. Any metal from the precursor by itself grows at this compound face's rates, though it would soon cover the face, so such growth may be false. The precursor's carbon has no sink in the model's main runs, so any that stays shuts the face, and limits the growth by assumption. A lack of deposition by the precursor alone, or a window's upper end, is therefore no sign that it's stable. In the other limit, if its carbon can also become graphite with no barrier, which may be too easy, the precursor alone first goes on depositing at 150 °C in rev-vdW-DF2. Only bare C atoms and chains become graphite, so any other fragments can jam the face, and delay that by over 100 K. Near or below the simulated amounts of C*, DFT's layers rebuild the face or react, so their saturation is unsure, and a real face may go on reacting.", "rev-vdW-DF2": 423.0, "r²SCAN+rVV10": 448.0, "optB88-vdW": 423.0}, {"member": "C54-TiSi₂(131)", "note": "No temperature can be given in RPBE. With shared crowding, 623 K. The precursor's carbon has no sink in the model's main runs, so any that stays shuts the face, and limits the growth by assumption. A lack of deposition by the precursor alone, or a window's upper end, is therefore no sign that it's stable. In the other limit, if its carbon can also become graphite with no barrier, which may be too easy, the precursor alone first goes on depositing at 375 °C in rev-vdW-DF2. Only bare C atoms and chains become graphite, so any other fragments can jam the face, and delay that by over 100 K.", "rev-vdW-DF2": 648.0, "r²SCAN+rVV10": 923.0, "optB88-vdW": 673.0}, {"member": "TiSi(210)", "note": "No temperature can be given in RPBE. With shared crowding, 498 K. Any metal from the precursor by itself grows at this compound face's rates, though it would soon cover the face, so such growth may be false. The precursor's carbon has no sink in the model's main runs, so any that stays shuts the face, and limits the growth by assumption. A lack of deposition by the precursor alone, or a window's upper end, is therefore no sign that it's stable. In the other limit, if its carbon can also become graphite with no barrier, which may be too easy, the precursor alone first goes on depositing at 200 °C in rev-vdW-DF2. Only bare C atoms and chains become graphite, so any other fragments can jam the face, and delay that by over 100 K.", "rev-vdW-DF2": 473.0, "r²SCAN+rVV10": 523.0, "optB88-vdW": 498.0}, {"member": "Ti₅Si₃(0001)", "note": "No temperature can be given in rev-vdW-DF2, r²SCAN+rVV10, optB88-vdW and RPBE. The precursor's carbon has no sink in the model's main runs, so any that stays shuts the face, and limits the growth by assumption. A lack of deposition by the precursor alone, or a window's upper end, is therefore no sign that it's stable. In the other limit, if its carbon can also become graphite with no barrier, which may be too easy, the precursor alone still stops up to 650 °C in rev-vdW-DF2. Other residues, or fragments that don't reach bare C, can still shut the face, so that is no sign of stability either."}], "agreement": {"margin": 25.0, "all methods": {"on_each_member's_sign": {"agree": 4, "disagree": 0}, "on_each_pair's_order": {"agree": 5, "disagree": 0, "too_close_to_tell": 1}}, "r²SCAN+rVV10 against rev-vdW-DF2": {"on_each_member's_sign": {"agree": 4, "disagree": 0}, "on_each_pair's_order": {"agree": 5, "disagree": 0, "too_close_to_tell": 1}, "mean_difference": 100.0, "mean_absolute_difference_as_percent_of_the_mean_size": 16.5, "mean_absolute_difference_in_changes_between_members_as_percent_of_their_mean_size": 49.2}, "optB88-vdW against rev-vdW-DF2": {"on_each_member's_sign": {"agree": 4, "disagree": 0}, "on_each_pair's_order": {"agree": 6, "disagree": 0}, "mean_difference": 18.8, "mean_absolute_difference_as_percent_of_the_mean_size": 3.1, "mean_absolute_difference_in_changes_between_members_as_percent_of_their_mean_size": 4.9}}}, {"quantity": "the width of the film's window of self-limited growth up to 400 °C, in K (25 for each temperature in it)", "methods_and_checks": ["Our own mean-field simulations of thermal ALD on one face of the film, every 25 °C from 50 to 650 °C, with rate constants from plane-wave DFT: rev-vdW-DF2's structures and vibrations, and each functional's single points. Doses are 10 Pa of the precursor for 2 s and 100 Pa of each co-reactant for 10 s. optB88-vdW is close kin to rev-vdW-DF2, and RPBE has no dispersion, which can give a molecule a false barrier to landing. The model has only the film's own surface and buries free carbon only where a quantity says so, so it can miss the decomposition that ends a real window. It assumes that by-products never return, so that an uphill cycle can run, that a dose of Si or B limits itself, and that just one layer of a compound film can react in a cycle, and mixes freely. It also assumes that H and a co-reactant's own species don't crowd the precursor's, though in DFT's layers they do. Many windows rest on that, so a note gives rev-vdW-DF2's value with shared crowding where it differs. Each cycle has its own list of steps, whose choice can change a carbon-bearing precursor's growth hundreds of times, and decide whether there is any. A full layer can jam, since a step's products need their whole size in it, which can give a false lack of growth. Growth can be very sensitive to those sizes: making one residue 7% smaller cut one cycle's a hundredfold, and giving fragments that differ only in H their own sizes, in place of one, moved some onsets by over 200 K, in several functionals alike. Growth counts as the film's where it's near its composition, the precursor doesn't go on depositing with its residues, and no one foreign solid stays favoured, with over one atom a nm² of its foreign elements on the face, through all the doses (in unlimited growth, the precursor's) of the last cycle, or of most of the last ones where they swing. One usually is after some dose, so a real film may be impure. Growth doesn't count as self-limited where a longer dose of the precursor, or of a co-reactant with Al or Zn, was found to raise the deposit steeply, to several layers. All four functionals put every checked deposition from a halide, a carbonyl or RuO4 too far uphill, by about half of its enthalpy's mean size, so a lack of growth, or etching, may be false even where they agree. This model missed our pass mark against published processes (70% of each outcome right, and temperatures within 50 K, better than guessing their median and 75% in order). So did an earlier version, whose cases guided its changes. It ran at its own doses, on flat faces, and is fitted to no case, but wasn't built blind to any. Growth counted, self-limited or not, at any temperature that the paper tried, unless one foreign solid stayed favoured. The figures are rev-vdW-DF2's. Its new cases are too few for a pass. Of 6 processes that grew the metal, it grew it in 3, but all of those are just old cases with one more dose. In 6 that grew an oxide or a nitride, it grew no metal, but nothing else either. For 7 precursors, its temperatures of decomposition were a mean 219 K from the published ones (42% of the absolute temperature; +162 K with its sign), or 120 K (23%; +40 K) if their carbon can become graphite, against 85 K for guessing their median. Many of the published ones are only upper bounds, and one is disputed. On the old cases, which are no test of the changes, it grew the metal in 19 of the 24 that did (RPBE in 4, and rev-vdW-DF2 in 2 if every adsorbate crowds every other), and wrongly in 3 of the 11 that didn't. It was off by 78 K (16%; +58 K) in 18 lowest reported temperatures of growth, against 47 K for guessing, and by 267 K (50%; +255 K) in 8 of decomposition, or 126 K (24%; +37 K) with graphite, against 86 K. Temperatures outside 50 to 650 °C count as those ends, and without graphite 9 of the 15 precursors didn't decompose below 650 °C. Most of the processes that grew the metal burn the ligands of Ru, Rh or Ir, and none confirms the model's growth from a chloride, or of a silicide or an aluminide. The model also missed our pass mark on published processes for Co, Cu, Ni, Pt, W and four nitrides, with no silicide or aluminide among them. They were listed beforehand, but the model was then changed after runs on closely related cycles, and a few weren't calculated. In rev-vdW-DF2 it grew the metal in 13 of 15 that did (7 if every adsorbate crowds every other, and 4 in RPBE), though two of those were only a Cu precursor's own decomposition. The count stayed at 13 until more of nitrogen's steps were added, which made it 14, but that came after these results had been seen, so the gain is no test. It grew the metal in just 2 of 12 more that had been set aside as poorer tests. It grew a conducting nitride in 2 of 10 that did, and only from 450 °C. Of 28 that gave an oxide, another nitride or nothing, it wrongly grew the conductor in 11 (4 with that crowding), and nothing in 14. With O₂ or O₃ as the only co-reactant, all 12 processes of Co, Cu, Ni and W really gave oxides, but it gave the metal in 7. It was off by a mean 122 K (23% of the absolute temperature; +89 K with its sign) in 11 lowest reported temperatures of growth, most of all on the nitrides, against 79 K for guessing their median. In 11 temperatures of decomposition, many only bounds and none on Cu or Ni, it was off by 264 K (51%; +264 K), or 135 K (26%; +84 K) with graphite, against 66 K. Those figures count as 650 °C the 2 that didn't grow below that, and the 7 that didn't decompose (1 with graphite)."], "members": [{"member": "C49-TiSi₂(021)", "note": "The precursor's carbon has no sink in the model's main runs, so any that stays shuts the face, and limits the growth by assumption. A lack of deposition by the precursor alone, or a window's upper end, is therefore no sign that it's stable. In the other limit, if its carbon can also become graphite with no barrier, which may be too easy, the precursor alone first goes on depositing at 600 °C in rev-vdW-DF2. Only bare C atoms and chains become graphite, so any other fragments can jam the face, and delay that by over 100 K. ", "rev-vdW-DF2": 0.0, "r²SCAN+rVV10": 0.0, "optB88-vdW": 0.0, "RPBE": 0.0}, {"member": "C54-TiSi₂(111)", "note": "Any metal from the precursor by itself grows at this compound face's rates, though it would soon cover the face, so such growth may be false. The precursor's carbon has no sink in the model's main runs, so any that stays shuts the face, and limits the growth by assumption. A lack of deposition by the precursor alone, or a window's upper end, is therefore no sign that it's stable. In the other limit, if its carbon can also become graphite with no barrier, which may be too easy, the precursor alone first goes on depositing at 150 °C in rev-vdW-DF2. Only bare C atoms and chains become graphite, so any other fragments can jam the face, and delay that by over 100 K. Near or below the simulated amounts of C* and Si*, DFT's layers rebuild the face or react, so their saturation is unsure, and a real face may go on reacting.", "rev-vdW-DF2": 0.0, "r²SCAN+rVV10": 0.0, "optB88-vdW": 0.0, "RPBE": 0.0}, {"member": "C54-TiSi₂(131)", "note": "The precursor's carbon has no sink in the model's main runs, so any that stays shuts the face, and limits the growth by assumption. A lack of deposition by the precursor alone, or a window's upper end, is therefore no sign that it's stable. In the other limit, if its carbon can also become graphite with no barrier, which may be too easy, the precursor alone first goes on depositing at 375 °C in rev-vdW-DF2. Only bare C atoms and chains become graphite, so any other fragments can jam the face, and delay that by over 100 K. Near or below the simulated amounts of Si*, DFT's layers rebuild the face or react, so their saturation is unsure, and a real face may go on reacting.", "rev-vdW-DF2": 0.0, "r²SCAN+rVV10": 0.0, "optB88-vdW": 0.0, "RPBE": 0.0}, {"member": "TiSi(210)", "note": "Any metal from the precursor by itself grows at this compound face's rates, though it would soon cover the face, so such growth may be false. The precursor's carbon has no sink in the model's main runs, so any that stays shuts the face, and limits the growth by assumption. A lack of deposition by the precursor alone, or a window's upper end, is therefore no sign that it's stable. In the other limit, if its carbon can also become graphite with no barrier, which may be too easy, the precursor alone first goes on depositing at 200 °C in rev-vdW-DF2. Only bare C atoms and chains become graphite, so any other fragments can jam the face, and delay that by over 100 K. Growth counts as self-limited at 275 to 350 °C in optB88-vdW, though it's unlimited at a lower temperature. Only thresholds tell the two apart, so it may still rise in step with the dose.", "rev-vdW-DF2": 0.0, "r²SCAN+rVV10": 0.0, "optB88-vdW": 0.0, "RPBE": 0.0}, {"member": "Ti₅Si₃(0001)", "note": "The precursor's carbon has no sink in the model's main runs, so any that stays shuts the face, and limits the growth by assumption. A lack of deposition by the precursor alone, or a window's upper end, is therefore no sign that it's stable. In the other limit, if its carbon can also become graphite with no barrier, which may be too easy, the precursor alone still stops up to 650 °C in rev-vdW-DF2. Other residues, or fragments that don't reach bare C, can still shut the face, so that is no sign of stability either. Up to 400 °C the film is etched as TiI4 (which is assumed to be as volatile as TiBr4) in only some functionals (300 to 350 °C in rev-vdW-DF2; 250 to 400 °C in optB88-vdW; 200 to 325 °C in RPBE), so that may be their error.", "rev-vdW-DF2": 0.0, "r²SCAN+rVV10": 0.0, "optB88-vdW": 0.0, "RPBE": 0.0}], "agreement": {"margin": 25.0, "all methods but RPBE": {"on_each_member's_sign": {"agree": 0, "disagree": 0, "too_close_to_tell": 5}, "on_each_pair's_order": {"agree": 0, "disagree": 0, "too_close_to_tell": 10}}, "all methods": {"on_each_member's_sign": {"agree": 0, "disagree": 0, "too_close_to_tell": 5}, "on_each_pair's_order": {"agree": 0, "disagree": 0, "too_close_to_tell": 10}}, "r²SCAN+rVV10 against rev-vdW-DF2": {"on_each_member's_sign": {"agree": 0, "disagree": 0, "too_close_to_tell": 5}, "on_each_pair's_order": {"agree": 0, "disagree": 0, "too_close_to_tell": 10}, "mean_difference": 0.0, "mean_absolute_difference_as_percent_of_the_mean_size": null, "mean_absolute_difference_in_changes_between_members_as_percent_of_their_mean_size": null}, "optB88-vdW against rev-vdW-DF2": {"on_each_member's_sign": {"agree": 0, "disagree": 0, "too_close_to_tell": 5}, "on_each_pair's_order": {"agree": 0, "disagree": 0, "too_close_to_tell": 10}, "mean_difference": 0.0, "mean_absolute_difference_as_percent_of_the_mean_size": null, "mean_absolute_difference_in_changes_between_members_as_percent_of_their_mean_size": null}, "RPBE against rev-vdW-DF2": {"on_each_member's_sign": {"agree": 0, "disagree": 0, "too_close_to_tell": 5}, "on_each_pair's_order": {"agree": 0, "disagree": 0, "too_close_to_tell": 10}, "mean_difference": 0.0, "mean_absolute_difference_as_percent_of_the_mean_size": null, "mean_absolute_difference_in_changes_between_members_as_percent_of_their_mean_size": null}}}]}